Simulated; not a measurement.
{"material": "P4₂/mnm SnO₂(101) on C2/m Ga₂O₃(100)", "family": "junctions of semiconductors and insulators", "design": {"substrate": "Ga2O3", "film": "SnO2", "fit": 1}, "method": "One abrupt interface between two stoichiometric slabs in vacuum, at 0 K, with the film strained to the substrate. Indices are on the axes of each space group's standard setting. Each crystal was relaxed beforehand in r²SCAN+rVV10 in VASP. The learned potential PET-MAD ranked its faces and endings, and with D3 chose the arrangement, and but for magnetic metals and some other magnets set the film's thinning and inner displacements and each slab's far face, which DFT holds as they are. r²SCAN+rVV10 in our DFT code (PAW, 480 eV, dipole correction) relaxed up to 6 Å on each side of the interface, and the same atoms of each slab alone, for up to three pairs of endings. The values are those of the pair with the highest work of separation less the cost of its two cuts, which is the potential's less what the bare slabs gain in DFT. Band edges are those of the unstrained bulk crystals in HSE06, plus any spin–orbit shift from r²SCAN in VASP, lined up by the atoms' potentials in each slab's middle, and followed to the interface along any field there.", "check_against_measurements": {"summary": "The valence offsets were compared with published measurements on 103 pairs, whatever face was measured, and the conduction offsets on 40, many of them derived from measured gaps. They were 0.91 and 0.93 eV off (root mean square). Half of the valence offsets were within 0.38 eV, but 19 missed by over 1 eV, and the worst by 3.9 eV. Sorted afterwards, those with a face that is said to be made neutral by a partly filled plane, or with a warning of a field, did no better than predicting no change, and those with a gap of over 6 eV were about 1.2 eV off. The work and the dipole are unchecked. About a fifth of the library was added after this comparison: most of its magnets, ordered alloys and semimetals, every crystal of over 24 atoms, and those with Pr, Nd or a noble gas.", "properties": {"valence offset": {"bar": "missed, with a mean error in a change of 0.92 eV, against a bar of 0.35 and 1.76 for predicting no change", "least_change_taken_as_resolved": "0.95 eV"}, "conduction offset": {"bar": "missed, with a mean error in a change of 0.70 eV, against a bar of 0.35 and 1.42 for predicting no change", "least_change_taken_as_resolved": "0.95 eV"}}}, "known_limit": "Our DFT code often warns that a k-mesh, which is shifted off Γ, lacks the crystal's symmetry. For 107 bulk crystals with that warning, the HSE06 gaps were within 0.1 eV of VASP's. Its effect on the slabs is untested.", "warnings": ["Nothing tests how far the two crystals would react in time, or whether this interface could be grown. Other faces, endings or oxygen contents can give very different values."], "substrate": {"formula": "Ga2O3", "space_group": "C2/m", "lattice_lengths_A": [12.235, 3.04, 5.807], "face": "(100)", "cells_in_the_ending": 1, "outer_planes_before_relaxing": "GaO₂, Ga at 1.0 Å, O₂ at 2.1 Å", "on_the_relaxed_bare_face": "each element's outermost atom lies at a depth of 0.0 Å for O and 0.3 Å for Ga", "hse06_gap_eV": 4.17, "r2scan_rvv10_gap_without_spin_orbit_coupling_eV": 2.97, "spin_orbit_coupling_included": true, "bare_ionisation_energy_eV": 8.14, "bare_electron_affinity_eV": 3.97}, "film": {"formula": "SnO2", "space_group": "P4_2/mnm", "lattice_lengths_A": [4.752, 4.752, 3.205], "face": "(101)", "cells_in_the_ending": 1, "outer_planes_before_relaxing": "O₂, Sn₂ at 0.8 Å, O₂ at 1.6 Å, O₂ at 2.7 Å", "on_the_relaxed_bare_face": "each element's outermost atom lies at a depth of 0.0 Å for O and 0.9 Å for Sn", "note": "The lattice lengths are the unstrained crystal's, and the bare levels the strained film's.", "hse06_gap_eV": 2.85, "r2scan_rvv10_gap_without_spin_orbit_coupling_eV": 1.75, "spin_orbit_coupling_included": true, "bare_ionisation_energy_eV": 8.74, "bare_electron_affinity_eV": 5.89}, "fit": "2 cells of SnO₂(101) on 3 of Ga₂O₃(100), with [10-1] along [001], in 53.0 Å² and 204 atoms; the film is strained by +1.3% and −4.0% in the plane and +1.3% along its normal", "values": {"valence_offset_eV": 0.22, "conduction_offset_eV": -1.09, "work_of_separation_J_per_m2": 1.26, "shortest_distance_across_A": 1.89, "interface_dipole_eV": 0.83, "alignment": "straddling (type I), with the lower conduction edge in SnO₂ and the higher valence edge in SnO₂"}, "standard_errors": {}, "definitions": {"valence_offset_eV": "The film's valence edge less the substrate's.", "conduction_offset_eV": "The film's conduction edge less the substrate's.", "work_of_separation_J_per_m2": "The energy to part the interface into two relaxed slabs, with the film still strained.", "shortest_distance_across_A": "The shortest distance between an atom of the substrate and one of the film.", "interface_dipole_eV": "How far joining raises the film's levels against the substrate's, from where a common vacuum level puts them."}, "search": ["the learned potential PET-MAD, with D3's dispersion, relaxed 32 placings, and has a work of separation of 1.15 J/m² for this one", "Ga₂O₃ ends, before relaxing and in one cell of its face, in GaO₂, Ga at 1.0 Å, O₂ at 2.1 Å", "SnO₂ ends, before relaxing and in one cell of its face, in O₂, Sn₂ at 0.8 Å, O₂ at 1.6 Å, O₂ at 2.7 Å"], "other_endings": [], "bonding": "shortest distance across 1.89 Å (O–Ga, the film's atom first); contacts within 1.17 times their covalent radii and 0.7 Å of both atoms' shortest: O–Ga 3.8 per nm² at 1.89 Å, Sn–O 3.8 per nm² at 2.09–2.10 Å", "structure": {"cell_A": [[0.0, 5.807, 0.0], [-9.119, 0.0, 0.0], [0.0, 0.0, 56.0]], "symbols": "O O Ga Ga O O Ga Ga O O O O Ga Ga O O Ga Ga O O O O Ga Ga O O Ga Ga O O O O Ga Ga O O Ga Ga O O O O Ga Ga O O Ga Ga O O O O Ga Ga O O Ga Ga O O O O Ga Ga O O Ga Ga O O O O Ga Ga O O Ga Ga O O O O Ga Ga O O Ga Ga O O O O Ga Ga O O Ga Ga O O O O Ga Ga O O Ga Ga O O O O Ga Ga O O Ga Ga O O O O Sn Sn O O O O Sn Sn O O O O Sn Sn O O O O Sn Sn O O O O Sn Sn O O O O Sn Sn O O O O Sn Sn O O O O Sn Sn O O O O Sn Sn O O O O Sn Sn O O O O Sn Sn O O O O Sn Sn O O O O Sn Sn O O O O Sn Sn O O", "substrate_atoms": 120, "positions_from_the_learned_potential_A": [[-4.56, 1.22, 7.41], [-4.56, 4.52, 7.43], [-6.08, 5.78, 7.69], [-4.56, 2.87, 8.29], [-6.08, 2.85, 9.35], [-6.08, 5.8, 9.58], [-4.56, 5.77, 10.59], [-3.04, 2.96, 11.3], [-4.56, 4.15, 11.43], [-4.56, 1.57, 11.5], [-6.08, 2.75, 13.32], [-3.04, 0.14, 13.41], [-4.56, 1.35, 13.49], [-6.08, 4.34, 14.3], [-4.56, 4.3, 15.34], [-4.56, 1.48, 15.42], [-6.08, 1.44, 16.46], [-4.56, 4.43, 17.27], [-6.08, 5.64, 17.35], [-6.08, 3.03, 17.44], [-4.56, 4.21, 19.26], [-4.56, 1.6, 19.35], [-6.08, 2.81, 19.43], [-4.56, 5.8, 20.24], [-6.08, 5.76, 21.28], [-6.08, 2.94, 21.36], [-4.56, 2.9, 22.4], [-3.04, 0.08, 23.21], [-4.56, 1.29, 23.29], [-4.56, 4.49, 23.38], [-6.11, 5.67, 25.18], [-3.02, 3.09, 25.23], [-4.57, 4.26, 25.4], [-6.13, 1.48, 26.1], [-4.54, 1.45, 26.94], [-4.61, 4.38, 27.29], [-6.06, 4.27, 28.54], [-4.53, 1.5, 28.78], [-6.11, 2.48, 28.84], [-5.48, 0.01, 29.45], [-1.52, 1.22, 7.41], [-1.52, 4.52, 7.43], [-3.04, 5.78, 7.69], [-1.52, 2.87, 8.29], [-3.04, 2.85, 9.35], [-3.04, 5.8, 9.58], [-1.52, 5.77, 10.59], [-0.0, 2.96, 11.3], [-1.52, 4.15, 11.43], [-1.52, 1.57, 11.5], [-3.04, 2.75, 13.32], [-0.0, 0.14, 13.41], [-1.52, 1.35, 13.49], [-3.04, 4.34, 14.3], [-1.52, 4.3, 15.34], [-1.52, 1.48, 15.42], [-3.04, 1.44, 16.46], [-1.52, 4.43, 17.27], [-3.04, 5.64, 17.35], [-3.04, 3.03, 17.44], [-1.52, 4.21, 19.26], [-1.52, 1.6, 19.35], [-3.04, 2.81, 19.43], [-1.52, 5.8, 20.24], [-3.04, 5.76, 21.28], [-3.04, 2.94, 21.36], [-1.52, 2.9, 22.4], [-0.0, 0.08, 23.21], [-1.52, 1.29, 23.29], [-1.52, 4.49, 23.38], [-2.99, 5.66, 25.2], [-9.09, 3.12, 25.29], [-1.52, 4.28, 25.4], [-2.97, 1.47, 26.06], [-1.47, 1.58, 27.15], [-1.53, 4.33, 27.38], [-3.1, 4.49, 28.38], [-1.46, 1.45, 29.05], [-3.6, 3.03, 29.44], [-3.0, 0.42, 28.86], [-7.6, 1.22, 7.41], [-7.6, 4.52, 7.43], [-0.0, 5.78, 7.69], [-7.6, 2.87, 8.29], [-0.0, 2.85, 9.35], [-0.0, 5.8, 9.58], [-7.6, 5.77, 10.59], [-6.08, 2.96, 11.3], [-7.6, 4.15, 11.43], [-7.6, 1.57, 11.5], [-9.12, 2.75, 13.32], [-6.08, 0.14, 13.41], [-7.6, 1.35, 13.49], [-9.12, 4.34, 14.3], [-7.6, 4.3, 15.34], [-7.6, 1.48, 15.42], [0.0, 1.44, 16.46], [-7.6, 4.43, 17.27], [-9.12, 5.64, 17.35], [0.0, 3.03, 17.44], [-7.6, 4.21, 19.26], [-7.6, 1.6, 19.35], [-9.12, 2.81, 19.43], [-7.6, 5.8, 20.24], [0.0, 5.76, 21.28], [0.0, 2.94, 21.36], [-7.6, 2.9, 22.4], [-6.08, 0.08, 23.21], [-7.6, 1.29, 23.29], [-7.6, 4.49, 23.38], [-0.02, 5.67, 25.21], [-6.13, 3.09, 25.26], [-7.59, 4.33, 25.44], [-9.11, 1.49, 26.08], [-7.64, 1.31, 27.15], [-7.59, 4.43, 27.44], [-0.02, 4.36, 28.44], [-7.64, 1.44, 29.05], [-9.05, 2.75, 29.38], [-0.04, 0.16, 29.38], [-4.78, 0.97, 48.59], [-4.18, 3.87, 48.59], [-3.52, 2.23, 47.69], [-5.43, 5.14, 47.69], [-6.5, 3.41, 46.96], [-7.02, 0.5, 46.96], [-4.73, 4.95, 45.79], [-4.22, 2.05, 45.79], [-3.3, 0.37, 45.04], [-5.65, 3.27, 45.04], [-6.5, 1.61, 44.21], [-7.01, 4.51, 44.21], [-4.76, 3.19, 43.16], [-4.19, 0.29, 43.16], [-3.34, 4.39, 42.35], [-5.62, 1.49, 42.35], [-6.47, 5.6, 41.53], [-7.04, 2.7, 41.54], [-4.76, 1.38, 40.47], [-4.19, 4.28, 40.47], [-3.34, 2.58, 39.65], [-5.62, 5.48, 39.65], [-6.47, 3.78, 38.84], [-7.04, 0.88, 38.84], [-4.76, 5.37, 37.77], [-4.19, 2.46, 37.77], [-3.34, 0.76, 36.96], [-5.62, 3.67, 36.96], [-6.47, 1.97, 36.15], [-7.04, 4.87, 36.15], [-4.73, 3.54, 35.08], [-4.22, 0.65, 35.08], [-3.37, 4.78, 34.24], [-5.57, 1.88, 34.2], [-6.5, 0.21, 33.45], [-6.94, 3.16, 33.46], [-4.72, 1.73, 32.19], [-4.29, 4.64, 32.31], [-3.2, 3.05, 31.5], [-5.79, 5.79, 31.52], [-6.84, 4.24, 30.66], [-7.28, 1.25, 30.89], [-0.22, 0.97, 48.59], [-8.74, 3.87, 48.59], [-8.08, 2.23, 47.69], [-0.87, 5.14, 47.69], [-1.94, 3.41, 46.96], [-2.46, 0.5, 46.96], [-0.17, 4.95, 45.79], [-8.78, 2.05, 45.79], [-7.86, 0.37, 45.04], [-1.09, 3.27, 45.04], [-1.94, 1.61, 44.21], [-2.45, 4.51, 44.21], [-0.2, 3.19, 43.16], [-8.75, 0.29, 43.16], [-7.9, 4.39, 42.35], [-1.06, 1.49, 42.35], [-1.91, 5.6, 41.53], [-2.48, 2.7, 41.54], [-0.2, 1.38, 40.47], [-8.75, 4.28, 40.47], [-7.9, 2.58, 39.65], [-1.06, 5.48, 39.65], [-1.91, 3.78, 38.84], [-2.48, 0.88, 38.84], [-0.2, 5.37, 37.77], [-8.75, 2.46, 37.77], [-7.9, 0.76, 36.96], [-1.06, 3.67, 36.96], [-1.91, 1.97, 36.15], [-2.48, 4.87, 36.15], [-0.16, 3.53, 35.12], [-8.81, 0.62, 35.13], [-7.89, 4.78, 34.32], [-1.08, 1.88, 34.31], [-2.0, 0.24, 33.47], [-2.46, 3.13, 33.44], [-0.07, 1.68, 32.58], [-8.83, 4.6, 32.51], [-7.94, 2.96, 31.68], [-1.03, 0.04, 31.69], [-1.87, 4.38, 30.72], [-1.99, 1.57, 30.86]], "relaxed_positions_A": [[-4.56, 1.22, 7.41], [-4.56, 4.52, 7.43], [-6.08, 5.78, 7.69], [-4.56, 2.87, 8.29], [-6.08, 2.85, 9.35], [-6.08, 5.8, 9.58], [-4.56, 5.77, 10.59], [-3.04, 2.96, 11.3], [-4.56, 4.15, 11.43], [-4.56, 1.57, 11.5], [-6.08, 2.75, 13.32], [-3.04, 0.14, 13.41], [-4.56, 1.35, 13.49], [-6.08, 4.34, 14.3], [-4.56, 4.3, 15.34], [-4.56, 1.48, 15.42], [-6.08, 1.44, 16.46], [-4.56, 4.43, 17.27], [-6.08, 5.64, 17.35], [-6.08, 3.03, 17.44], [-4.56, 4.21, 19.26], [-4.56, 1.6, 19.35], [-6.08, 2.81, 19.43], [-4.56, 5.8, 20.24], [-6.08, 5.76, 21.28], [-6.08, 2.94, 21.36], [-4.56, 2.9, 22.4], [-3.04, 0.08, 23.21], [-4.56, 1.29, 23.29], [-4.56, 4.49, 23.38], [-6.11, 5.67, 25.19], [-3.02, 3.09, 25.23], [-4.57, 4.26, 25.39], [-6.13, 1.48, 26.09], [-4.54, 1.45, 26.94], [-4.61, 4.39, 27.29], [-6.06, 4.27, 28.52], [-4.53, 1.5, 28.78], [-6.1, 2.48, 28.84], [-5.49, 0.01, 29.44], [-1.52, 1.22, 7.41], [-1.52, 4.52, 7.43], [-3.04, 5.78, 7.69], [-1.52, 2.87, 8.29], [-3.04, 2.85, 9.35], [-3.04, 5.8, 9.58], [-1.52, 5.77, 10.59], [-0.0, 2.96, 11.3], [-1.52, 4.15, 11.43], [-1.52, 1.57, 11.5], [-3.04, 2.75, 13.32], [0.0, 0.14, 13.41], [-1.52, 1.35, 13.49], [-3.04, 4.34, 14.3], [-1.52, 4.3, 15.34], [-1.52, 1.48, 15.42], [-3.04, 1.44, 16.46], [-1.52, 4.43, 17.27], [-3.04, 5.64, 17.35], [-3.04, 3.03, 17.44], [-1.52, 4.21, 19.26], [-1.52, 1.6, 19.35], [-3.04, 2.81, 19.43], [-1.52, 5.8, 20.24], [-3.04, 5.76, 21.28], [-3.04, 2.94, 21.36], [-1.52, 2.9, 22.4], [0.0, 0.08, 23.21], [-1.52, 1.29, 23.29], [-1.52, 4.49, 23.38], [-2.99, 5.66, 25.2], [-9.09, 3.12, 25.29], [-1.52, 4.28, 25.39], [-2.97, 1.47, 26.06], [-1.47, 1.57, 27.15], [-1.53, 4.33, 27.38], [-3.1, 4.49, 28.37], [-1.45, 1.46, 29.05], [-3.59, 3.03, 29.44], [-3.0, 0.42, 28.86], [-7.6, 1.22, 7.41], [-7.6, 4.52, 7.43], [-0.0, 5.78, 7.69], [-7.6, 2.87, 8.29], [-0.0, 2.85, 9.35], [-0.0, 5.8, 9.58], [-7.6, 5.77, 10.59], [-6.08, 2.96, 11.3], [-7.6, 4.15, 11.43], [-7.6, 1.57, 11.5], [-9.12, 2.75, 13.32], [-6.08, 0.14, 13.41], [-7.6, 1.35, 13.49], [-9.12, 4.34, 14.3], [-7.6, 4.3, 15.34], [-7.6, 1.48, 15.42], [0.0, 1.44, 16.46], [-7.6, 4.43, 17.27], [-9.12, 5.64, 17.35], [0.0, 3.03, 17.44], [-7.6, 4.21, 19.26], [-7.6, 1.6, 19.35], [-9.12, 2.81, 19.43], [-7.6, 5.8, 20.24], [0.0, 5.76, 21.28], [0.0, 2.94, 21.36], [-7.6, 2.9, 22.4], [-6.08, 0.08, 23.21], [-7.6, 1.29, 23.29], [-7.6, 4.49, 23.38], [-0.02, 5.67, 25.21], [-6.13, 3.1, 25.26], [-7.59, 4.33, 25.42], [-9.11, 1.49, 26.08], [-7.64, 1.31, 27.15], [-7.59, 4.43, 27.43], [-0.02, 4.36, 28.43], [-7.64, 1.44, 29.05], [-9.05, 2.75, 29.38], [-0.04, 0.16, 29.38], [-4.78, 0.96, 48.59], [-4.18, 3.86, 48.59], [-3.52, 2.22, 47.69], [-5.43, 5.13, 47.69], [-6.5, 3.4, 46.96], [-7.02, 0.49, 46.96], [-4.73, 4.94, 45.79], [-4.23, 2.04, 45.79], [-3.3, 0.36, 45.04], [-5.65, 3.26, 45.04], [-6.5, 1.6, 44.2], [-7.01, 4.5, 44.2], [-4.76, 3.18, 43.16], [-4.19, 0.28, 43.16], [-3.34, 4.38, 42.35], [-5.62, 1.48, 42.34], [-6.47, 5.59, 41.53], [-7.04, 2.68, 41.53], [-4.76, 1.37, 40.46], [-4.19, 4.27, 40.46], [-3.34, 2.57, 39.65], [-5.62, 5.47, 39.65], [-6.47, 3.77, 38.84], [-7.04, 0.87, 38.84], [-4.76, 5.36, 37.77], [-4.19, 2.45, 37.77], [-3.34, 0.75, 36.96], [-5.62, 3.66, 36.96], [-6.47, 1.96, 36.15], [-7.04, 4.86, 36.15], [-4.73, 3.54, 35.08], [-4.22, 0.65, 35.08], [-3.38, 4.78, 34.24], [-5.57, 1.87, 34.2], [-6.5, 0.21, 33.45], [-6.94, 3.15, 33.46], [-4.71, 1.73, 32.19], [-4.29, 4.63, 32.31], [-3.21, 3.05, 31.5], [-5.8, 5.79, 31.51], [-6.84, 4.24, 30.67], [-7.28, 1.25, 30.9], [-0.22, 0.96, 48.59], [-8.74, 3.86, 48.59], [-8.08, 2.22, 47.69], [-0.88, 5.13, 47.69], [-1.94, 3.4, 46.96], [-2.46, 0.49, 46.96], [-0.17, 4.94, 45.79], [-8.78, 2.04, 45.79], [-7.86, 0.36, 45.04], [-1.09, 3.26, 45.04], [-1.94, 1.6, 44.2], [-2.45, 4.5, 44.2], [-0.2, 3.18, 43.16], [-8.75, 0.28, 43.16], [-7.9, 4.38, 42.35], [-1.06, 1.48, 42.34], [-1.91, 5.59, 41.53], [-2.48, 2.68, 41.53], [-0.2, 1.37, 40.46], [-8.75, 4.27, 40.46], [-7.9, 2.57, 39.65], [-1.06, 5.47, 39.65], [-1.91, 3.77, 38.84], [-2.48, 0.87, 38.84], [-0.2, 5.36, 37.77], [-8.75, 2.45, 37.77], [-7.9, 0.75, 36.96], [-1.06, 3.66, 36.96], [-1.91, 1.96, 36.15], [-2.48, 4.86, 36.15], [-0.16, 3.53, 35.11], [-8.81, 0.61, 35.13], [-7.89, 4.78, 34.31], [-1.08, 1.87, 34.31], [-2.0, 0.23, 33.47], [-2.46, 3.12, 33.44], [-0.06, 1.67, 32.58], [-8.84, 4.6, 32.52], [-7.94, 2.96, 31.67], [-1.03, 0.04, 31.68], [-1.88, 4.37, 30.73], [-1.98, 1.57, 30.86]], "largest_force_eV_per_A": 0.07}, "run_times": ["structure search with the learned potential PET-MAD and D3 (204 atoms): 493 s on 16 vCPUs (AMD EPYC).", "r²SCAN+rVV10 potentials and edges of a bulk crystal in our DFT code, 2 runs (6 to 10 atoms): 6 s each on 16 vCPUs (AMD EPYC, Intel Xeon).", "HSE06 band edges of a bulk crystal in our DFT code, 2 runs (6 to 10 atoms): 5 to 10 s each on 16 vCPUs (AMD EPYC).", "r²SCAN+rVV10 relaxation of a slab in our DFT code, 3 runs (84 to 204 atoms): 54 to 276 s each on 16 vCPUs (AMD EPYC).", "r²SCAN+rVV10 single point of a slab in our DFT code, 3 runs (84 to 204 atoms): 29 to 175 s each on 16 vCPUs (AMD EPYC, Intel Xeon)."]}